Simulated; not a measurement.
{"formula": "La3Mg2Pt3In", "space_group": "Amm2", "property": "orbital make-up of the electronic states", "method": {"name": "r²SCAN, with Löwdin's projections of the states", "program": "our DFT code", "known_error": "In our tests on 61 crystals, our DFT code and VASP agreed within 0.05 eV on a centre and 1 point on a share nine times in ten, but another choice of orbitals often changes a share by 10 to 60% of itself, and typically moves a centre by 0.1 eV, or by 0.3 for an early metal's d and 0.7 for a metal's p."}, "notes": ["Our DFT code projects the states on free atoms' orbitals, made orthogonal by Löwdin's method, and our own script averages over energy, so counts and shares are approximate.", "A shell's centre is the mean energy of the middle 80% of its filled states, over all its element's atoms, and its marks are the means around their 10% and 90% points. Its count includes its share of the bonds, so a formally empty shell has one too.", "Energies are from the Fermi level, and states are counted down to −12 eV, or −17 for La 5d, In 5s and In 5p. A shell may have gaps between its marks, so its centre is a mean and needn't be a level. Weight in a distant band can pull a mark far out, and the centre too.", "Densities of states are of both spins, and are converged to about 5%, except beside narrow peaks and in dips. Those at the Fermi level are averaged over about 0.1 eV, so beside a steep edge they take in its tail.", "The rest of the states lies in shells that aren't named, such as most elements' outer s, or in no orbital, as between the atoms. Most metals' empty p shells aren't projected on, so their neighbours' counts and shares take in part of that weight.", "The d shell of La is wide enough to take in part of the neighbours' states, so its weight in the filled states and at the Fermi level can be too high.", "The f shell of La is empty in the free atom, so its count is mixed in from other states, and its weight in the filled states and at the Fermi level depends much on the projection.", "These states are calculated without spin–orbit coupling, which would split In 5p and Pt 5d."], "structure": {"cell": {"a": 4.179, "b": 13.321, "c": 7.673}, "sites": [["La", "2a", 0, 0, 0], ["La", "4d", 0, 0.2061, 0.3706], ["Mg", "4e", 0.5, 0.1175, 0.6984], ["Pt", "2a", 0, 0, 0.5939], ["Pt", "4e", 0.5, 0.169, 0.0776], ["In", "2b", 0.5, 0, 0.345]], "relaxed_in": "r²SCAN", "starting_structure": "a guess, made by putting other elements into another crystal's structure, and relaxing or resizing it with learned potentials"}, "values": {"filled_shells": {"La 5d": {"electrons_per_atom": 2.3, "centre_eV": -2.42, "lower_mark_eV": -4.7, "upper_mark_eV": -0.2}, "La 4f": {"electrons_per_atom": 0.2, "centre_eV": -2.04, "lower_mark_eV": -3.8, "upper_mark_eV": -0.2}, "Pt 5d": {"electrons_per_atom": 9.1, "centre_eV": -3.35, "lower_mark_eV": -4.0, "upper_mark_eV": -2.6}, "In 5s": {"electrons_per_atom": 1.3, "centre_eV": -5.69, "lower_mark_eV": -7.4, "upper_mark_eV": -1.7}, "In 5p": {"electrons_per_atom": 2.2, "centre_eV": -2.46, "lower_mark_eV": -5.0, "upper_mark_eV": -0.2}}, "states_at_the_fermi_level_per_eV_per_atom": 0.67, "mean_states_per_eV_per_atom_in_ranges_from_the_fermi_level": {"−1.5 to 0 eV": 0.48, "−0.3 to 0 eV": 0.73, "0 to 0.3 eV": 0.71, "0 to 1.5 eV": 0.62}, "shares_at_the_fermi_level_percent": {"La 5d": 46, "In 5p": 15, "Pt 5d": 8, "La 4f": 6, "In 5s": 1, "the rest": 23}, "states_at_the_fermi_level_per_eV_per_atom_of_its_element": {"La 5d": 0.93, "La 4f": 0.13, "Pt 5d": 0.17, "In 5s": 0.05, "In 5p": 0.93}}, "ground_state": {"method": "r²SCAN", "program": "our DFT code", "energy_above_hull_meV_per_atom": 0, "magnetic_order": "none"}, "notes_on_the_results": {"notes": ["Within 1.5 eV of the Fermi level the density of states, per eV and atom and averaged over about 0.1 eV, is highest (0.83) at the upper end of that range. Within 1.5 eV of the Fermi level it is lowest (0.29) at −0.95 eV."]}, "run_times": {"this_property": ["Our DFT code, r²SCAN single point with density of states (9 atoms, 324 k-points, 1,600-point k-mesh for the density of states): 54 s on 16 vCPUs (AMD EPYC)."]}}